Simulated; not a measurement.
{"property": "local vibrational modes of a defect", "host": "4H-SiC", "formula": "SiC", "defect": "Be on a site of Si", "symbol": "Be_Si", "charge": "-2", "space_group_of_the_host": "P6_3mc", "series": ["Local modes of an atom on a site of Si in 4H-SiC", "Local modes of Be_Si in 4H-SiC, by charge", "Local modes of Be_Si(-2) across hosts"], "method": "Every value is calculated by DFT, and not measured, in the plane-wave PAW program VASP 6.6.1, and is in the meta-GGA r²SCAN unless it's under another method's name. The cell has 96 sites, on the lattice of r²SCAN in our DFT code, with one mean-value k-point, a cutoff of 500 eV and the PAW files Be, C_GW_new and Si. Its charge has a uniform background, and its forces no correction for that. Each run began with a rough one in PBEsol, from neutral atoms, whose mismatch in charge can set off a BRMIX warning there. The form and spin that it starts from were the lowest at this charge in HSE06, in a search of many sites, shapes and spins in our DFT code, on an earlier build, in which this charge is stable for some Fermi levels. That leaves out states whose carrier spreads into the host's bands. Such a search misses a lower form in about 4% of cases. r²SCAN relaxed that start, and moved the light atom (Be#1) by ±0.02 Å along three axes. The other force constants began as the perfect supercell's in r²SCAN, with guessed springs for new bonds. Those that a local mode needs were then calculated, by further moves along it, until at least 95% of it lay along calculated moves. That analysis is by our own code. To compare methods, the screened hybrid HSE06 and the GGAs PBEsol and RPBE were each set to relax the defect in that cell, and to move it there along the highest of those modes, up to three (only the highest of a degenerate set), allowing for a small change in their shape. All keep that one lattice. Each method's own would change its values. There is no dispersion term, spin–orbit coupling, temperature or zero-point expansion of the lattice.", "lab_check": "For modes of heavier atoms, r²SCAN passed a check against 45 measured lines in semiconductors, with none in an oxide. It found no mode for one. Its harmonic values of the rest were 2.0% off on average and 9% at worst, and its changes between defects in one host were 8% off, with the right sign in 269 of the 270 that were over 3%. HSE06 was about 2% off, and PBEsol and RPBE 3 to 4% too low. Over both H and heavier atoms, 45 isotope shifts were 4.6% off. Most of the measured lines were read in abstracts, reviews and tables, and no mode in a gap of the host's bands was among them.", "known_error": "In 95 defects in oxides, nitrides and other crystals with wide gaps, a cell of about twice this size changed local modes by 0.5% on average and 2.6% at most, but for one that relaxed otherwise. A 2×2×2 k-mesh changed those of about 120 defects by 0.2% on average and 3% at most. Harder PAW files at 950 eV changed 115 defects' modes by 0.5% on average and 7% at most. Moving every atom changed three defects' by at most 0.2%. A mode near a band's edge can count as local in one cell and not in another, and one can be missed if it's weakly localised, above all in a gap, or if it lies mostly on a displaced neighbour. Under 1,000 cm⁻¹ HSE06's values, which come from its forces, are now and then rough. ", "definitions": "A local mode here lies outside the perfect crystal's phonon bands (over 1% above their top, or in a gap and 2.5% clear of them), and has at least 30% of its kinetic energy on the light atoms and their neighbours. The defect's other atoms may have modes of their own, which are given apart, and only where they were calculated and lie over 2% above the bands. The point group is that of the atoms within about 3 Å of the defect, to 0.05 Å. Modes that it makes degenerate are given as one, at their mean, since the cell's shape and its k-points can split them, and can lower the point group too. Wavenumbers are harmonic unless they're called anharmonic, and are for each element's commonest isotope. Whether a mode shows in infrared absorption or Raman scattering isn't calculated. A light atom's force constants and own wavenumbers are with every other atom held, along its three principal axes, and aren't lines of a spectrum. Its quartiles are those of the wavenumbers among which its kinetic energy along that axis is shared once all atoms move. Inside the host's bands these are rough, since they rest mostly on the perfect crystal's force constants, and are no sharp lines. A small v is a vacancy.", "structure_in_r²SCAN": {"shape": "One Be lies on a 4-fold site of Si, with 4 C at 1.90 to 1.91 Å.", "point_group": "C3v", "atoms_Å": {"Be#1": "0.000 0.000 0.000", "C#2": "-0.001 -1.792 -0.634", "C#3": "1.552 0.897 -0.634", "C#4": "-1.553 0.896 -0.634", "C#5": "0.001 0.000 1.913"}, "largest_force_left_eV/Å": 0.007}, "electrons_in_r²SCAN": {"net_spin_μB": 0, "least_gap_within_one_spin_at_the_k_point_eV": 2.78, "energies_of_other_net_spins_above_it_unrelaxed_eV": {"2 μB": 2.84}}, "top_of_the_host's_phonon_bands_in_r²SCAN": "956 cm⁻¹, from the force constants of a perfect cell of 160 sites. Those lack the long-range field of the longest longitudinal optical waves, which may lie higher, or in a gap. Without that field a gap among the optical bands can also close, and a mode in it then isn't listed.", "local_modes": [{"r²SCAN_wavenumber_cm⁻¹": 700, "degeneracy": 1, "lies": "in the gap between the host's phonon bands, from 627 to 740 cm⁻¹", "motion": "It's mostly a motion of other atoms, with under a tenth of its kinetic energy on Be#1.", "shares_of_its_kinetic_energy": {"C#2": 0.16, "C#5": 0.16, "C#4": 0.14, "C#3": 0.13}, "moves_for_a_longest_of_1": {"C#2": "-0.01 -0.95 -0.30", "C#3": "0.75 0.43 -0.30", "C#4": "-0.77 0.42 -0.29", "C#5": "0.00 0.01 1.00"}, "changes_of_bonds_with_those_moves": {"Be#1–C#2": 1.04, "Be#1–C#3": 0.89, "Be#1–C#4": 0.91, "Be#1–C#5": 1.0}, "by_method_cm⁻¹": {"r²SCAN": 700, "HSE06": 702, "PBEsol": 686, "RPBE": 693}, "methods'_range_as_%_of_their_mean": 2.2}, {"r²SCAN_wavenumber_cm⁻¹": 657, "degeneracy": 1, "lies": "in the gap between the host's phonon bands, from 627 to 740 cm⁻¹", "motion": "It's mostly a motion of other atoms, with under a tenth of its kinetic energy on Be#1.", "shares_of_its_kinetic_energy": {"C#5": 0.35, "C#4": 0.14, "C#2": 0.07, "Be#1": 0.05}, "moves_for_a_longest_of_1": {"Be#1": "-0.16 -0.01 -0.42", "C#2": "0.00 0.41 0.15", "C#3": "-0.08 -0.05 0.05", "C#4": "0.52 -0.30 0.23", "C#5": "-0.01 0.02 1.00"}, "changes_of_bonds_with_those_moves": {"Be#1–C#2": -0.59, "Be#1–C#3": -0.11, "Be#1–C#4": -0.91, "Be#1–C#5": 1.42}, "isotopes_in_r²SCAN": [{"change": "¹³C in place of ¹²C at C#5", "wavenumber_cm⁻¹": 647, "shift_cm⁻¹": -10.2}], "by_method_cm⁻¹": {"r²SCAN": 657, "HSE06": 663, "PBEsol": 660, "RPBE": 665}, "methods'_range_as_%_of_their_mean": 1.2}, {"r²SCAN_wavenumber_cm⁻¹": 656, "degeneracy": 2, "split_in_this_cell_into_cm⁻¹": [657, 655], "lies": "in the gap between the host's phonon bands, from 627 to 740 cm⁻¹", "motion": "It's mostly a motion of other atoms, with under a tenth of its kinetic energy on Be#1.", "shares_of_its_kinetic_energy": {"C#3": 0.23, "C#2": 0.19, "C#4": 0.16, "Be#1": 0.07}, "by_method_cm⁻¹": {"r²SCAN": 657, "HSE06": 664, "PBEsol": 662, "RPBE": 668}, "methods'_range_as_%_of_their_mean": 1.7}], "light_atoms_in_r²SCAN": [{"atom": "Be#1", "neighbours_Å": {"C#2": 1.901, "C#3": 1.902, "C#4": 1.902, "C#5": 1.913}, "principal_axes": [{"axis": "-0.17 -0.98 0.04", "force_constant_eV/Å²": 10.4, "own_wavenumber_cm⁻¹": 560, "quartiles_cm⁻¹": [480, 580, 620]}, {"axis": "0.97 -0.16 0.16", "force_constant_eV/Å²": 10.3, "own_wavenumber_cm⁻¹": 558, "quartiles_cm⁻¹": [490, 580, 600]}, {"axis": "-0.15 0.06 0.99", "force_constant_eV/Å²": 10.0, "own_wavenumber_cm⁻¹": 550, "quartiles_cm⁻¹": [480, 550, 600]}]}], "bonds_by_method_Å": {"mean from Be#1 to C#2, C#3, C#4 and C#5": {"r²SCAN": 1.904, "HSE06": 1.903, "PBEsol": 1.893, "RPBE": 1.89}}, "host_crystal": {"primitive_cell_Å": ["3.0779 0.0000 0.0000", "-1.5390 2.6655 0.0000", "0.0000 0.0000 10.0772"], "supercell_matrices": {"96 sites": [[4, 2, 0], [-2, 2, 0], [1, 2, 1]]}}, "run_times": ["r²SCAN relaxation, force constants and local modes, in VASP, in the small cell (96 atoms): 1,785 s on 16 vCPUs (AMD EPYC).", "HSE06 relaxation and displacements, in VASP, in the small cell (96 atoms): 942 s on 32 vCPUs (AMD EPYC).", "PBEsol relaxation and displacements, in VASP, in the small cell (96 atoms): 202 s on 16 vCPUs (Intel Xeon).", "RPBE relaxation and displacements, in VASP, in the small cell (96 atoms): 680 s on 16 vCPUs (Intel Xeon).", "r²SCAN single point at another spin, in VASP, in the small cell (96 atoms): 134 s on 16 vCPUs (AMD EPYC)."]}